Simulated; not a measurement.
{"formula": "Zr4IrAu", "space_group": "P4/mmm", "property": "orbital make-up of the electronic states", "method": {"name": "r²SCAN, with Löwdin's projections of the states", "program": "our DFT code", "known_error": "In our tests on 61 crystals, our DFT code and VASP agreed within 0.05 eV on a centre and 1 point on a share nine times in ten, but another choice of orbitals often changes a share by 10 to 60% of itself, and typically moves a centre by 0.1 eV, or by 0.3 for an early metal's d and 0.7 for a metal's p."}, "notes": ["Our DFT code projects the states on free atoms' orbitals, made orthogonal by Löwdin's method, and our own script averages over energy, so counts and shares are approximate.", "A shell's centre is the mean energy of the middle 80% of its filled states, over all its element's atoms, and its marks are the means around their 10% and 90% points. Its count includes its share of the bonds, so a formally empty shell has one too.", "Energies are from the Fermi level, and states are counted down to −12 eV, or −17 for Zr 4d. A shell may have gaps between its marks, so its centre is a mean and needn't be a level. Weight in a distant band can pull a mark far out, and the centre too.", "Densities of states are of both spins, and are converged to about 5%, except beside narrow peaks and in dips. Those at the Fermi level are averaged over about 0.1 eV, so beside a steep edge they take in its tail.", "The rest of the states lies in shells that aren't named, such as most elements' outer s, or in no orbital, as between the atoms. Most metals' empty p shells aren't projected on, so their neighbours' counts and shares take in part of that weight.", "These states are calculated without spin–orbit coupling, which would split Au 5d and Ir 5d."], "structure": {"cell": {"a": 3.312, "c": 11.103}, "sites": [["Zr", "2g", 0, 0, 0.333], ["Zr", "2h", 0.5, 0.5, 0.1466], ["Ir", "1a", 0, 0, 0], ["Au", "1d", 0.5, 0.5, 0.5]], "relaxed_in": "r²SCAN", "starting_structure": "a guess, made by putting other elements into a known structure and scaling its cell"}, "values": {"filled_shells": {"Zr 4d": {"electrons_per_atom": 3.0, "centre_eV": -1.83, "lower_mark_eV": -4.7, "upper_mark_eV": -0.5}, "Ir 5d": {"electrons_per_atom": 8.0, "centre_eV": -3.29, "lower_mark_eV": -4.4, "upper_mark_eV": -1.4}, "Au 5d": {"electrons_per_atom": 9.5, "centre_eV": -5.22, "lower_mark_eV": -5.9, "upper_mark_eV": -3.9}}, "states_at_the_fermi_level_per_eV_per_atom": 0.59, "mean_states_per_eV_per_atom_in_ranges_from_the_fermi_level": {"−1.5 to 0 eV": 0.98, "−0.3 to 0 eV": 0.56, "0 to 0.3 eV": 0.51, "0 to 1.5 eV": 0.9}, "shares_at_the_fermi_level_percent": {"Zr 4d": 54, "Ir 5d": 22, "Au 5d": 2, "the rest": 21}, "states_at_the_fermi_level_per_eV_per_atom_of_its_element": {"Zr 4d": 0.48, "Ir 5d": 0.77, "Au 5d": 0.08}}, "ground_state": {"method": "r²SCAN", "program": "our DFT code", "energy_above_hull_meV_per_atom": 54, "magnetic_order": "none"}, "notes_on_the_results": {"notes": ["Within 1.5 eV of the Fermi level the density of states, per eV and atom and averaged over about 0.1 eV, is highest (1.60) at −0.75 eV. It stays above half of that from −1.13 to −0.43 eV. Within 1.5 eV of the Fermi level it is lowest (0.50) at +0.20 eV."]}, "run_times": {"this_property": ["Our DFT code, r²SCAN single point with density of states (6 atoms, 484 k-points, 2,400-point k-mesh for the density of states): 49 s on 4 vCPUs (Intel Xeon)."]}}